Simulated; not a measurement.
{"formula": "Fr4ZrSe4", "space_group": "I-42m", "property": "effective masses", "method": {"name": "r²SCAN+rVV10 without spin–orbit coupling or phonons, as the bare bands' conductivity masses, averaged over each edge's carriers at 300 K", "program": "The DFT code and BoltzTraP2 26.3.1", "known_error": "In our tests against HSE06 with spin–orbit coupling, r²SCAN's mean masses were 8% off for the electrons of 12 semiconductors and 13% off for the holes of nine, which were mostly too light."}, "notes": ["A carrier's mass is the harmonic mean over directions.", "The distance to the next band is the least at one k-point, among the states within 0.1 eV of the edge.", "Spin–orbit coupling on its heavy atoms can change the masses markedly.", "Spin–orbit coupling splits a degenerate valence top, and can make the holes' density-of-states mass lighter.", "Coordinates of k are in the reciprocal axes of the conventional cell.", "The remaining notes are on the crystal's structure and ground state.", "Nearly all the compounds of Fr from which the hull is built are copies of like elements' compounds, so a missing competing phase is likelier than usual.", "The gap in r²SCAN+rVV10 is typically 20 to 30% too narrow, by our tests.", "With spin–orbit coupling a gap in r²SCAN+rVV10 is usually too narrow, so it needn't be nearer the real one than the gap without."], "structure": {"cell": {"a": 7.359, "c": 14.6}, "sites": [["Fr", "8i", 0.1941, 0.1941, 0.3548], ["Zr", "2a", 0, 0, 0], ["Se", "8i", 0.1975, 0.1975, 0.1018]], "relaxed_in": "r²SCAN+rVV10", "starting_structure": "a guess, made by putting other elements into another crystal's structure, with its cell estimated from like compounds, by learned potentials and a fit to DFT's volumes"}, "values": {"electron_mass_mₑ": 0.45, "electron_masses_by_direction_mₑ": {"in the ab plane": 0.44, "along c": 0.48}, "electron_density_of_states_mass_mₑ": 0.43, "effective_density_of_conduction_states_at_300_K_per_cm3": 7e+18, "conduction_bottom_at": "Γ", "distance_to_the_next_conduction_band_eV": 0.46, "hole_mass_mₑ": 2.5, "hole_masses_by_direction_mₑ": {"in the ab plane": 3.2, "along c": 1.8}, "hole_density_of_states_mass_mₑ": 5.0, "effective_density_of_valence_states_at_300_K_per_cm3": 2.8e+20, "valence_top_at": "zone-boundary point k = (0, 0, 1)", "distance_to_the_next_valence_band_eV": 0.0}, "ground_state": {"method": "r²SCAN+rVV10", "program": "dft", "energy_above_hull_meV_per_atom": 4, "magnetic_order": "none"}, "notes_on_the_results": {"notes": ["The valence band comes within 0.02 eV of its top at Γ too.", "Two bands meet at the valence top, to within 5 meV."]}, "run_times": {"this_property": ["r²SCAN+rVV10 single point with band energies, 2 runs (9 atoms, 3×3×3 k-mesh): 90 s (bands at 17 k-points) and 1.8 min (bands at 20 k-points) on 4 vCPUs (Intel Xeon).", "r²SCAN+rVV10 single point with band energies, 4 runs (9 atoms, 3×3×3 k-mesh): from 40 s (bands at 94 k-points) to 1.9 min (bands at 320 k-points) on 16 vCPUs, summing to 4.5 min.", "BoltzTraP2, band interpolation and Boltzmann transport (9 atoms, 5 bands, 224 irreducible k-points): 6 s on 4 vCPUs (Intel Xeon).", "Together these used 86 vCPU-minutes."]}}